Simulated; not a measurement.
{"property": "how strain changes a point defect's energies", "host": "4H-SiC", "formula": "SiC", "defect": "Be on a site of Si paired with Ga on a site of Si", "symbol": "Be_Si–Ga_Si", "method": "Plane-wave PAW DFT, in a supercell of 400 sites with one k-point at Γ, Gaussian smearing of 0.01 eV and no symmetry, at 0 K and without vibrations, dispersion or spin–orbit coupling. Each charge starts from its own lowest site, structure and spin, which a search of many sites, rebonded shapes and random moves had found in r²SCAN and HSE06, without strain and with an older build. HSE06 relaxed the atoms to 0.005 eV/Å without strain, and to 0.01 at each strain of the series. DD-r²SCAN, r²SCAN and HSEsol each moved the atoms again, without strain. Each method has its own lattice and elastic constants, and its cutoff's middle is 390 eV in HSE06, 450 eV in DD-r²SCAN, 450 eV in r²SCAN and 570 eV in HSEsol. DD-r²SCAN is a dielectric-dependent global hybrid on r²SCAN, whose 15.1% of exact exchange is the inverse of r²SCAN's optical permittivity. G₀W₀ gives only the slope of the host's gap, on r²SCAN's orbitals and lattice and among 6×6×2 k-points. Each relaxed cell was searched for lower electronic states, with an open shell's net spin held. A strained one starts from the unstrained structure and magnetic order, so another form may come lower under strain. Dipoles come from the stress less the perfect supercell's, averaged over the defect's own symmetry. Charged formation energies have Kumagai and Oba's correction, with r²SCAN's static permittivity and its slope in the strain. Their dipoles take the band edge's own slope, in place of the program's estimated offset.", "known_error": "Against measurements, and as a share of their mean size, HSE06 missed the volumes of 12 dopants in Si, Ge, GaAs and diamond by 20% on average, the pressure shifts of 16 levels in Si, Ge, GaAs and InP by 19%, and the traceless dipoles of 6 defects in Si and diamond by 26%, with every clear sign right. Most of those levels' shifts are largely the band's own. No other host was checked, and so no oxide or nitride.", "definitions": "Strain and stress are positive in tension. The conventional cell's a lies along x and its b in the plane of x and y, and tensors are listed as xx, yy, zz, yz, xz and xy. The elastic dipole is minus the formation energy's slope in the strain, with the atoms' chemical potentials fixed. The relaxation volume is that energy's slope in the pressure, where 1 Å³ is 6.24 meV/GPa. It's the crystal's change of volume at a fixed number of sites. An atom's listed neighbours are only its nearest, and may leave out bonds that are over about a tenth longer. A charged defect's values depend on where its electrons go, and have the Fermi level tied to the valence band's top unless they name the conduction band. Where a strain splits either edge, dipoles and slopes take its mean, while the series takes the highest valence state and the lowest conduction one. Under biaxial strain the crystal is a film on the named plane with a free face, and under uniaxial stress a bar along the named direction with free sides, both by linear elasticity. Slopes are for the printed orientation under each equivalent plane or direction. The series takes at each sign the one that lowers the energy most, as if the defect could turn. Each charge is oriented and turned by itself, so the difference of two charges' printed slopes needn't be a level's. The values hold only for the printed form and its copies under the host's symmetry. Any form on an unlike site or along an unlike bond (basal instead of along c, or the reverse) wasn't strained, though it can lie close in energy and have slopes of the other sign.", "notes": ["At the charge 0: Another spin lay close in the search, so the spin is uncertain.", "At the charge -1: Another spin lay close in the search, so the spin is uncertain.", "At the charge -2: In the search this pair lay above its separated parts at every Fermi level, so it isn't bound, and would last only while they can't move.", "By the search it can also take the charge -3, at which it wasn't strained.", "r²SCAN has no value for the charge 0, since its spin was shared out differently.", "r²SCAN has no value for the charge -1, since its spin was shared out differently.", "At a biaxial strain of -2% in HSE06, the charge -1 may have changed its form, as its spin moved."], "host_crystal": {"space_group": "P6_3mc", "a_b_c_Å": {"HSE06": [3.073, 3.073, 10.056], "DD-r²SCAN": [3.069, 3.069, 10.048], "r²SCAN": [3.078, 3.078, 10.077], "HSEsol": [3.062, 3.062, 10.021]}, "volume_per_atom_Å3": {"HSE06": 10.28, "DD-r²SCAN": 10.25, "r²SCAN": 10.33, "HSEsol": 10.17}, "bulk_modulus_GPa": {"HSE06": 233, "DD-r²SCAN": 235, "r²SCAN": 227, "HSEsol": 238}, "elastic_constants_in_HSE06_GPa": {"C11": 528, "C12": 115, "C13": 58, "C33": 577, "C44": 171, "C66": 207}, "band_gap_eV": {"HSE06": 3.15, "DD-r²SCAN": 3.51, "r²SCAN": 2.61, "HSEsol": 3.09}, "gap_under_pressure_meV_per_GPa": {"HSE06": 2.4, "DD-r²SCAN": 3.0, "r²SCAN": 2.2, "HSEsol": 2.3, "G₀W₀": 4.4}, "dipole_to_add_per_unit_charge_for_the_conduction_band_in_HSE06_eV": [-2.6, -2.6, 6.7, 0.0, 0.0, 0.0]}, "states": [{"charge": 0, "net_spin_μB": 1, "structure_in_HSE06": {"point_group_within_0.04_Å": "1", "in_words": "One Be has 2 C at 1.75 to 1.79 Å and 2 C at 2.06 to 2.07 Å, and lies 0.20 Å from a site of Si, which in the perfect crystal has 4 neighbours at a mean 1.89 Å. One Ga has 4 C at 1.97 to 2.11 Å, and lies on a site of Si, which in the perfect crystal has 4 neighbours at a mean 1.89 Å. The largest moments, in μB, are 0.36 on C.", "nearest_atoms_Å": ["Ga -0.71 1.28 -0.06", "Be 0.71 -1.28 0.06", "C 0.79 -1.37 1.81", "C -0.74 -0.69 -0.81", "C 0.87 2.22 -0.77", "C -0.75 1.28 1.91", "C -2.38 2.18 -0.77", "C 2.40 -0.43 -0.76", "C 0.74 -3.18 -0.77"]}, "Bader_charges_and_volumes_in_HSE06": "Be +1.63 e and 2.1 Å³; Ga +1.30 e and 10.1 Å³; the perfect host's C -2.87 e and 16.3 Å³; the perfect host's Si +2.87 e and 4.3 Å³", "elastic_dipole_eV": {"HSE06": [5.1, -2.2, 12.4, -0.2, 1.3, 5.4], "DD-r²SCAN": [5.9, -2.1, 12.5, -0.5, 1.1, 5.7], "HSEsol": [3.9, -2.9, 12.5, -0.2, 1.3, 5.1]}, "relaxation_volume_Å3": {"HSE06": 3.5, "DD-r²SCAN": 3.7, "HSEsol": 3.1}, "slopes_of_the_formation_energy": {"meV_per_%_of_biaxial_strain": {"(0 0 1)": {"HSE06": -4, "DD-r²SCAN": -15, "HSEsol": 16}}, "meV_per_%_of_strain_under_uniaxial_stress": {"[1 0 0]": {"HSE06": -45, "DD-r²SCAN": -54, "HSEsol": -35}, "[1 1 0]": {"HSE06": -36, "DD-r²SCAN": -42, "HSEsol": -27}, "[0 1 0]": {"HSE06": 77, "DD-r²SCAN": 78, "HSEsol": 81}}}}, {"charge": -1, "net_spin_μB": 0, "structure_in_HSE06": {"point_group_within_0.1_Å": "1", "in_words": "One Be has 3 C at 1.80 to 1.84 Å, and lies 0.27 Å from a site of Si, which in the perfect crystal has 4 neighbours at a mean 1.89 Å. One Ga has 4 C at 1.97 to 2.09 Å, and lies on a site of Si, which in the perfect crystal has 4 neighbours at a mean 1.89 Å. The largest moments, in μB, are 0.27 on C and -0.25 on C.", "nearest_atoms_Å": ["Ga -0.76 1.21 -0.04", "Be 0.76 -1.21 0.04", "C 2.26 -0.54 -0.70", "C 0.72 -1.43 1.83", "C -0.83 -0.75 -0.78", "C 0.82 2.15 -0.74", "C -0.82 1.21 1.93", "C -2.43 2.12 -0.74", "C 0.68 -3.31 -0.76"]}, "Bader_charges_and_volumes_in_HSE06": "Be +1.65 e and 1.9 Å³; Ga +1.30 e and 10.1 Å³", "elastic_dipole_eV": {"HSE06": [6.0, -2.8, 13.0, 0.1, 0.1, 5.9], "DD-r²SCAN": [6.1, -1.2, 13.2, 0.2, -0.1, 5.3], "HSEsol": [5.6, -4.4, 13.0, 0.0, 0.2, 6.6]}, "relaxation_volume_Å3": {"HSE06": 3.7, "DD-r²SCAN": 4.1, "HSEsol": 3.2}, "relaxation_volume_with_the_Fermi_level_at_the_conduction_band_Å3": {"HSE06": 3.4, "DD-r²SCAN": 3.7, "HSEsol": 2.8}, "slopes_of_the_formation_energy": {"meV_per_%_of_biaxial_strain": {"(0 0 1)": {"HSE06": -6, "DD-r²SCAN": -25, "HSEsol": 15}}, "meV_per_%_of_strain_under_uniaxial_stress": {"[1 0 0]": {"HSE06": -56, "DD-r²SCAN": -54, "HSEsol": -55}, "[1 1 0]": {"HSE06": -38, "DD-r²SCAN": -43, "HSEsol": -33}, "[0 1 0]": {"HSE06": 86, "DD-r²SCAN": 67, "HSEsol": 106}}}}, {"charge": -2, "net_spin_μB": 1, "structure_in_HSE06": {"point_group_within_0.04_Å": "1", "in_words": "One Be has 3 C at 1.83 to 1.87 Å and 1 C at 2.11 Å, and lies 0.16 Å from a site of Si, which in the perfect crystal has 4 neighbours at a mean 1.89 Å. One Ga has 4 C at 1.97 to 2.03 Å, and lies on a site of Si, which in the perfect crystal has 4 neighbours at a mean 1.89 Å. The largest moments, in μB, are 0.44 on C.", "nearest_atoms_Å": ["Ga -0.81 1.34 -0.02", "Be 0.81 -1.34 0.02", "C 2.22 -0.39 -0.67", "C 0.68 -1.29 1.86", "C 0.66 -3.06 -0.68", "C -0.95 -0.48 -0.76", "C 0.78 2.30 -0.71", "C -0.85 1.36 1.97", "C -2.48 2.29 -0.71"]}, "Bader_charges_and_volumes_in_HSE06": "Be +1.65 e and 1.9 Å³; Ga +1.34 e and 9.8 Å³", "elastic_dipole_eV": {"HSE06": [3.4, 1.0, 13.7, 0.2, -0.1, 3.5], "DD-r²SCAN": [3.6, 1.5, 14.0, 0.1, -0.1, 3.2], "r²SCAN": [2.6, -0.2, 13.5, 0.3, -0.1, 4.0], "HSEsol": [2.8, 0.3, 13.7, 0.3, -0.1, 3.8]}, "relaxation_volume_Å3": {"HSE06": 4.2, "DD-r²SCAN": 4.4, "r²SCAN": 3.8, "HSEsol": 3.8}, "relaxation_volume_with_the_Fermi_level_at_the_conduction_band_Å3": {"HSE06": 3.4, "DD-r²SCAN": 3.4, "r²SCAN": 3.1, "HSEsol": 3.1}, "slopes_of_the_formation_energy": {"meV_per_%_of_biaxial_strain": {"(0 0 1)": {"HSE06": -16, "DD-r²SCAN": -25, "r²SCAN": 0, "HSEsol": -3}}, "meV_per_%_of_strain_under_uniaxial_stress": {"[1 0 0]": {"HSE06": -21, "DD-r²SCAN": -22, "r²SCAN": -17, "HSEsol": -16}, "[1 1 0]": {"HSE06": -36, "DD-r²SCAN": -37, "r²SCAN": -34, "HSEsol": -34}, "[0 1 0]": {"HSE06": 37, "DD-r²SCAN": 29, "r²SCAN": 50, "HSEsol": 47}}}}], "levels": [{"transition": "(0/-1)", "above_the_valence_band_eV": {"HSE06": 0.36, "DD-r²SCAN": 0.47, "HSEsol": 0.36}, "growth_of_its_distance_from_the_valence_band_meV_per_GPa": {"HSE06": 1, "DD-r²SCAN": 3, "HSEsol": 1}, "growth_of_its_distance_from_the_conduction_band_meV_per_GPa": {"HSE06": 1, "DD-r²SCAN": 0, "HSEsol": 1}}, {"transition": "(-1/-2)", "above_the_valence_band_eV": {"HSE06": 1.0, "DD-r²SCAN": 1.12, "HSEsol": 1.0}, "growth_of_its_distance_from_the_valence_band_meV_per_GPa": {"HSE06": 3, "DD-r²SCAN": 1, "HSEsol": 4}, "growth_of_its_distance_from_the_conduction_band_meV_per_GPa": {"HSE06": 0, "DD-r²SCAN": 2, "HSEsol": -1}}], "agreement_of_the_methods": "Each of the defect's volumes and slopes has 3 to 4 methods. Of the 17 that aren't close to zero, they differ on the sign of 3 (the biaxial slope for the charge 0 on (0 0 1), the biaxial slope for the charge -1 on (0 0 1) and the biaxial slope for the charge -2 on (0 0 1)), and their range is a median 23% of the largest size. They agree on the order of the charges' volumes.", "series_in_HSE06": {"hydrostatic_pressure": {"volume_change_%": [-1.5, 0.0, 1.5], "pressure_GPa": [3.6, 0.0, -3.38], "band_gap_eV": [3.154, 3.146, 3.137], "charge_0": {"change_in_formation_energy_meV": [73, 0, -80], "mean_distance_from_Be_to_its_2_nearest_C_Å": [1.768, 1.772, 1.777], "mean_distance_from_Ga_to_its_4_nearest_C_Å": [2.007, 2.018, 2.03]}, "charge_-1": {"change_in_formation_energy_meV": [78, 0, -85], "mean_distance_from_Be_to_its_3_nearest_C_Å": [1.804, 1.816, 1.828], "mean_distance_from_Ga_to_its_4_nearest_C_Å": [2.007, 2.016, 2.025]}, "charge_-2": {"change_in_formation_energy_meV": [88, 0, -94], "mean_distance_from_Be_to_its_3_nearest_C_Å": [1.839, 1.848, 1.856], "mean_distance_from_Ga_to_its_4_nearest_C_Å": [1.986, 1.995, 2.004]}, "(0/-1)_above_the_valence_band_eV": [0.361, 0.356, 0.351], "(-1/-2)_above_the_valence_band_eV": [1.014, 1.004, 0.995]}, "biaxial_strain_on_(0 0 1)": {"strain_%": [-2.0, -1.0, 0.0, 1.0, 2.0], "stress_GPa": [-13.71, -6.58, 0.0, 6.06, 11.62], "volume_change_per_unit_strain": 1.8, "band_gap_eV": [2.986, 3.073, 3.146, 3.145, 3.042], "rise_of_the_valence_top_beyond_its_mean_slope_meV": [14, 3, 0, 62, 158], "charge_0": {"change_in_formation_energy_meV": [-97, -22, 0, -29, -110], "mean_distance_from_Be_to_its_2_nearest_C_Å": [1.789, 1.782, 1.772, 1.765, 1.762], "mean_distance_from_Ga_to_its_4_nearest_C_Å": [1.993, 2.005, 2.018, 2.033, 2.049]}, "charge_-1": {"change_in_formation_energy_meV": [-90, -18, 0, -86, -238], "mean_distance_from_Be_to_its_3_nearest_C_Å": [1.793, 1.804, 1.816, 1.827, 1.838], "mean_distance_from_Ga_to_its_4_nearest_C_Å": [2.0, 2.008, 2.016, 2.026, 2.037]}, "charge_-2": {"change_in_formation_energy_meV": [-54, -5, 0, -154, -399], "mean_distance_from_Be_to_its_3_nearest_C_Å": [1.844, 1.846, 1.848, 1.853, 1.858], "mean_distance_from_Ga_to_its_4_nearest_C_Å": [1.978, 1.986, 1.995, 2.004, 2.014]}, "(0/-1)_above_the_valence_band_eV": [0.362, 0.36, 0.356, 0.299, 0.227], "(-1/-2)_above_the_valence_band_eV": [1.041, 1.017, 1.004, 0.937, 0.843]}, "uniaxial_stress_along_[1 0 0]_unless_another_is_named": {"strain_%": [-1.0, 0.0, 1.0], "stress_GPa": [-5.12, 0.0, 4.87], "volume_change_per_unit_strain": 0.71, "band_gap_eV": [3.04, 3.146, 3.068], "rise_of_the_valence_top_beyond_its_mean_slope_meV": [55, 0, 50], "charge_0": {"direction": ["[0 1 0]", null, "[1 0 0]"], "change_in_formation_energy_meV": [-92, 0, -57], "mean_distance_from_Be_to_its_2_nearest_C_Å": [1.776, 1.772, 1.771], "mean_distance_from_Ga_to_its_4_nearest_C_Å": [2.013, 2.018, 2.023]}, "charge_-1": {"direction": ["[0 1 0]", null, "[1 0 0]"], "change_in_formation_energy_meV": [-165, 0, -108], "mean_distance_from_Be_to_its_3_nearest_C_Å": [1.814, 1.816, 1.824], "mean_distance_from_Ga_to_its_4_nearest_C_Å": [2.02, 2.016, 2.021]}, "charge_-2": {"direction": ["[0 1 0]", null, "[1 1 0]"], "change_in_formation_energy_meV": [-163, 0, -137], "mean_distance_from_Be_to_its_3_nearest_C_Å": [1.86, 1.848, 1.857], "mean_distance_from_Ga_to_its_4_nearest_C_Å": [1.996, 1.995, 2.0]}, "(0/-1)_above_the_valence_band_eV": [0.282, 0.356, 0.305], "(-1/-2)_above_the_valence_band_eV": [1.006, 1.004, 0.975]}}, "run_times": ["HSE06 relaxation and search for lower states of the perfect supercell, in the DFT code (400 atoms): 36 s on one H200.", "HSE06 relaxation and search for lower states, in the DFT code, 3 runs (400 atoms): 36 to 112 s each on one H100.", "HSE06 relaxations and searches for lower states under strain of the perfect supercell, in the DFT code, 4 runs (400 atoms): 63 to 113 s each on one H200.", "HSE06 relaxations and searches for lower states under strain, in the DFT code, 3 runs (400 atoms): 333 to 419 s each on one H100.", "HSE06 relaxations and searches for lower states under strain of the perfect supercell, in the DFT code (400 atoms): 61 s on one H100.", "DD-r²SCAN relaxation and search for lower states of the perfect supercell, in the DFT code (400 atoms): 45 s on one H100.", "DD-r²SCAN relaxation and search for lower states, in the DFT code, 3 runs (400 atoms): 58 to 73 s each on one H100.", "r²SCAN relaxation and search for lower states of the perfect supercell, in the DFT code (400 atoms): 122 s on 16 vCPUs (AMD EPYC).", "r²SCAN relaxation and search for lower states, in the DFT code, 3 runs (400 atoms): 294 to 525 s each on 16 vCPUs (AMD EPYC 9755, Intel Xeon 6975P-C).", "HSEsol relaxation and search for lower states of the perfect supercell, in the DFT code (400 atoms): 53 s on one H100.", "HSEsol relaxation and search for lower states, in the DFT code, 3 runs (400 atoms): 64 to 107 s each on one H100."]}